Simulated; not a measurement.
{"formula": "Ba2SnSe2S2", "space_group": "P2_1/m", "property": "effective masses", "method": {"name": "r²SCAN+rVV10 without spin–orbit coupling or phonons, as the bare bands' conductivity masses, averaged over each edge's carriers at 300 K", "program": "The DFT code and BoltzTraP2 26.3.1", "known_error": "In our tests against HSE06 with spin–orbit coupling, r²SCAN's mean masses were 8% off for the electrons of 12 semiconductors and 13% off for the holes of nine, which were mostly too light."}, "notes": ["A carrier's mass is the harmonic mean over directions.", "The distance to the next band is the least at one k-point, among the states within 0.1 eV of the edge.", "Spin–orbit coupling on its heavy atoms can change the masses markedly.", "The remaining notes are on the crystal's structure and ground state.", "The gap in r²SCAN+rVV10 is typically 20 to 30% too narrow, by our tests."], "structure": {"cell": {"a": 7.283, "b": 6.977, "c": 8.894, "beta": 108.18}, "sites": [["Ba", "2e", 0.2187, 0.25, 0.0555], ["Ba", "2e", 0.2428, 0.25, 0.5591], ["Sn", "2e", 0.7717, 0.25, 0.197], ["Se", "2e", 0.587, 0.25, 0.3917], ["Se", "2e", 0.5947, 0.25, 0.906], ["S", "4f", 0.0025, 0.0096, 0.7434]], "relaxed_in": "r²SCAN+rVV10", "starting_structure": "a guess, made by putting other elements into another crystal's structure, and relaxing or resizing it with learned potentials"}, "values": {"electron_mass_mₑ": 0.49, "electron_masses_by_direction_mₑ": {"at 4° from c": 0.34, "along b": 0.45, "at 4° from the normal to the bc plane": 1.1}, "electron_density_of_states_mass_mₑ": 0.49, "effective_density_of_conduction_states_at_300_K_per_cm3": 8.7e+18, "conduction_bottom_at": "Γ", "distance_to_the_next_conduction_band_eV": 0.48, "hole_mass_mₑ": 0.71, "hole_masses_by_direction_mₑ": {"along b": 0.3, "at 8° from the normal to the bc plane": 2.1, "at 8° from c": 2.5}, "hole_density_of_states_mass_mₑ": 1.1, "effective_density_of_valence_states_at_300_K_per_cm3": 2.7e+19, "valence_top_at": "Γ", "distance_to_the_next_valence_band_eV": 0.33}, "ground_state": {"method": "r²SCAN+rVV10", "program": "dft", "energy_above_hull_meV_per_atom": 0, "magnetic_order": "none"}, "run_times": {"this_property": ["r²SCAN+rVV10 single point with band energies, 6 runs (14 atoms, 24 k-points): from 10 s (bands at 40 k-points) to 29 s (bands at 320 k-points) on 16 vCPUs (AMD EPYC), summing to 2.3 min.", "BoltzTraP2, band interpolation and Boltzmann transport (14 atoms, 5 bands, 702 irreducible k-points): 16 s on 4 vCPUs (Intel Xeon).", "Together these used 38 vCPU-minutes."]}}